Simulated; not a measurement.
{"formula": "In4SnSe7", "space_group": "Pc", "property": "orbital make-up of the electronic states", "method": {"name": "r²SCAN+rVV10, with Löwdin's projections of the states", "program": "our DFT code", "known_error": "In our tests on 61 crystals, our DFT code and VASP agreed within 0.05 eV on a centre and 1 point on a share nine times in ten, but another choice of orbitals often changes a share by 10 to 60% of itself, and typically moves a centre by 0.1 eV, or by 0.3 for an early metal's d and 0.7 for a metal's p."}, "notes": ["Our DFT code projects the states on free atoms' orbitals, made orthogonal by Löwdin's method, and our own script averages over energy, so counts and shares are approximate.", "A shell's centre is the mean energy of the middle 80% of its filled states, over all its element's atoms, and its marks are the means around their 10% and 90% points. Its count includes its share of the bonds, so a formally empty shell has one too.", "Energies are from the valence-band top, and states are counted down to −17 eV. A shell may have gaps between its marks, so its centre is a mean and needn't be a level. Weight in a distant band can pull a mark far out, and the centre too.", "The shares of the highest filled and the lowest empty state are means over any states that are degenerate with them. Those within 0.3 eV can differ, since a flatter band nearby can outweigh that state.", "The rest of the states lies in shells that aren't named, such as most elements' outer s, or in no orbital, as between the atoms.", "These states are calculated without spin–orbit coupling, which would split In 5p, Se 4p and Sn 5p.", "The remaining notes are on the crystal's structure and ground state.", "The gap in r²SCAN+rVV10 is typically 20 to 30% too narrow, by our tests."], "structure": {"cell": {"a": 8.013, "b": 7.093, "c": 13.794, "beta": 108.32}, "sites": [["In", "2a", 0, 0.0679, 0], ["In", "2a", 0.2579, 0.4186, 0.5131], ["In", "2a", 0.3891, 0.2565, 0.2511], ["In", "2a", 0.5117, 0.0804, 0.0055], ["Sn", "2a", 0.8663, 0.3442, 0.2062], ["Se", "2a", 0.1003, 0.0585, 0.2008], ["Se", "2a", 0.2118, 0.2504, 0.9211], ["Se", "2a", 0.383, 0.3975, 0.7055], ["Se", "2a", 0.5107, 0.2695, 0.4518], ["Se", "2a", 0.63, 0.0584, 0.205], ["Se", "2a", 0.738, 0.2944, 0.9653], ["Se", "2a", 0.9533, 0.2703, 0.4289]], "relaxed_in": "r²SCAN+rVV10", "starting_structure": "a guess, made by putting other elements into another crystal's structure, and relaxing or resizing it with learned potentials"}, "values": {"filled_shells": {"In 5s": {"electrons_per_atom": 1.0, "centre_eV": -5.81, "lower_mark_eV": -12.4, "upper_mark_eV": -3.6}, "In 5p": {"electrons_per_atom": 1.6, "centre_eV": null, "lower_mark_eV": null, "upper_mark_eV": -1.3}, "Sn 5s": {"electrons_per_atom": 1.9, "centre_eV": -5.11, "lower_mark_eV": -7.2, "upper_mark_eV": -0.4}, "Sn 5p": {"electrons_per_atom": 1.7, "centre_eV": null, "lower_mark_eV": null, "upper_mark_eV": -0.4}, "Se 4p": {"electrons_per_atom": 4.5, "centre_eV": -2.08, "lower_mark_eV": -4.9, "upper_mark_eV": -0.5}}, "shares_within_0.3_eV_of_the_valence_band_top_percent": {"Se 4p": 81, "Sn 5s": 7, "Sn 5p": 6, "In 5p": 2, "the rest": 2}, "shares_within_0.3_eV_of_the_conduction_band_bottom_percent": {"In 5s": 40, "Se 4p": 37, "In 5p": 5, "Sn 5p": 3, "Sn 5s": 1, "the rest": 13}, "shares_of_the_highest_filled_state_percent": {"Se 4p": 71, "Sn 5s": 13, "Sn 5p": 11, "In 5p": 3, "the rest": 3}, "shares_of_the_lowest_empty_state_percent": {"In 5s": 44, "Se 4p": 37, "In 5p": 4, "Sn 5s": 1, "Sn 5p": 1, "the rest": 13}}, "ground_state": {"method": "r²SCAN+rVV10", "program": "our DFT code", "energy_above_hull_meV_per_atom": 22, "magnetic_order": "none"}, "notes_on_the_results": {"notes": ["Part of In 5p lies far down, among the s bands, which pull its lower mark down to −12.5 eV, and can pull its centre too, which comes out at −4.96 eV, so neither is given as a value.", "Part of Sn 5p lies far down, among the s bands, which pull its lower mark down to −9.4 eV, and can pull its centre too, which comes out at −2.37 eV, so neither is given as a value."]}, "run_times": {"this_property": ["Our DFT code, r²SCAN+rVV10 single point with density of states (24 atoms, 48 k-points, 320-point k-mesh for the density of states): 5.0 min on 16 vCPUs (AMD EPYC)."]}}